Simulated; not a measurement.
{"formula": "Ra2Cu2PaSe5", "space_group": "C2/m", "property": "effective masses", "method": {"name": "r²SCAN+rVV10 without spin–orbit coupling or phonons, as the bare bands' conductivity masses, averaged over each edge's carriers at 300 K", "program": "The DFT code and BoltzTraP2 26.3.1", "known_error": "Our tests don't cover masses that fail their checks, or that are from a gap under 0.1 eV."}, "notes": ["Carrier masses, by BoltzTraP2 on the DFT code's bands in r²SCAN+rVV10 without spin–orbit coupling, whose gap is 0.08 eV. They are averaged over the carriers in all of a band edge's valleys at 300 K, with one relaxation time. The figures in these notes are only a guide, and aren't given as values.", "In reality an actinide's 5f bands are much changed by spin–orbit coupling and by correlation, which are left out, so the figures for any edge that is made of them are only a rough guide.", "The remaining notes are on the crystal's structure and ground state.", "Nearly all the compounds of Ra from which the hull is built are copies of like elements' compounds, so a missing competing phase is likelier than usual.", "Few compounds of Pa have been made, so a missing competing phase is likelier than usual.", "A partly filled 5f shell has several states in r²SCAN, and a calculation can end in one that is up to 0.1 eV per atom above the lowest, with another gap and another ranking of the magnetic orders.", "r²SCAN puts the filled 5f levels of protactinium too high and the empty ones too low, so the real gap may be much wider than r²SCAN's.", "r²SCAN+rVV10 can choose the wrong magnetic order, or give one to a crystal that really has none."], "caution": "Some of these results are doubtful; see the notes after them.", "values": {"electron_mass_mₑ": null, "hole_mass_mₑ": null}, "structure": {"cell": {"a": 14.478, "b": 4.219, "c": 9.748, "beta": 115.64}, "sites": [["Ra", "4i", 0.1774, 0, 0.7012], ["Cu", "4i", 0.4518, 0, 0.7104], ["Pa", "2a", 0, 0, 0], ["Se", "2d", 0, 0.5, 0.5], ["Se", "4i", 0.1421, 0, 0.3095], ["Se", "4i", 0.3852, 0, 0.0628]], "relaxed_in": "r²SCAN+rVV10", "starting_structure": "a guess, made by putting other elements into another crystal's structure, with its cell estimated from like compounds, by learned potentials and a fit to DFT's volumes"}, "ground_state": {"method": "r²SCAN+rVV10", "program": "dft", "energy_above_hull_meV_per_atom": 0, "magnetic_order": "antiferromagnetic", "kind_of_order_is_decided_in_this_method": false}, "notes_on_the_results": {"notes": ["Electrons: 0.60 mₑ along b, 21.5 at 18° from the normal to the ab plane and 47.0 at 18° from a, with a harmonic mean of 1.72. Their density-of-states mass, with all bands and valleys, is 4.38 mₑ. At the edge's own wavevector, the next band of its spin lies 0.03 eV higher. Among the states within 0.1 eV of the edge, that vertical distance falls to zero.", "Holes: 0.10 mₑ along b, 1.90 at 12° from c and 3.73 at 12° from the normal to the bc plane, with a harmonic mean of 0.28. Their density-of-states mass, with all bands and valleys, is 0.97 mₑ. At the edge's own wavevector, the next band of its spin lies 1.12 eV lower. Among the states within 0.1 eV of the edge, that vertical distance falls to about 1.05 eV.", "The magnetic cell is twice as large as the crystal's primitive cell. That folds the bands, so the next band can be the same one, brought from another wavevector.", "With a gap under 0.1 eV the masses are unsure, since a slight error in the levels could close it, or change a light mass greatly.", "The remaining notes are on the crystal's structure and ground state.", "The ground state's moments on protactinium are the spins alone, without the orbital moments that spin–orbit coupling brings. The real moments on protactinium, and their order, may be quite different, or they may vanish.", "The magnetic order is undecided, since the lowest states are too close to rank with confidence."]}, "run_times": {"this_property": ["r²SCAN+rVV10 single point with band energies, 7 runs (20 atoms, 192 k-points, spin-polarised): from 4.2 min (bands at 1 k-point) to 13 min (bands at 216 k-points) on 16 vCPUs (Intel Xeon), summing to 67 min.", "BoltzTraP2, band interpolation and Boltzmann transport (20 atoms, 16 bands, 735 irreducible k-points): 26 s on 4 vCPUs (Intel Xeon).", "Together these used 18 vCPU-hours."]}}